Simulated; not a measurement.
{"formula": "SrPt3Ge", "space_group": "Cmcm", "property": "Bader charges", "method": {"name": "r²SCAN, with Bader's analysis of the density", "program": "our DFT code", "known_error": "In our tests on over 100 crystals, our DFT code's and VASP's mean charges of an element differed by 0.01 e in the median, and by about 0.3 e at most, in perchlorates, where our DFT code's match a calculation with all the electrons."}, "notes": ["Sites are numbered by element in the order of the structure's list, and are given only where an element's atoms differ by 0.05 e or more.", "A Bader charge is not an oxidation state: in a salt it's usually smaller, and in an alloy it also counts how the atoms share the space.", "Our own script averages the atoms' charges, and gives any maximum of the density on a bond between two like atoms of a non-metal or metalloid to those atoms.", "Electrons between the atoms, as in an electride, count as an atom's unless the density has a maximum there.", "The values leave out spin–orbit coupling."], "caution": "The crystal's structure or ground state is in some doubt; see the notes after the results.", "structure": {"cell": {"a": 6.049, "b": 10.915, "c": 5.862}, "sites": [["Sr", "4c", 0, 0.2416, 0.25], ["Pt", "4c", 0, 0.68, 0.25], ["Pt", "8e", 0.274, 0, 0], ["Ge", "4c", 0, 0.897, 0.25]], "relaxed_in": "r²SCAN", "starting_structure": "a guess, made by putting other elements into another crystal's structure, and relaxing or resizing it with learned potentials"}, "values": {"mean_charges_e": {"Sr": 1.44, "Pt": -0.68, "Ge": 0.59}, "charges_of_unlike_sites_e": {"Pt1": -0.84, "Pt2": -0.6}, "mean_basin_volumes_Å3": {"Sr": 16.8, "Pt": 22.0, "Ge": 14.0}}, "ground_state": {"method": "r²SCAN", "program": "our DFT code", "energy_above_hull_meV_per_atom": 0, "magnetic_order": "none"}, "notes_on_the_results": {"notes": ["The remaining notes are on the crystal's structure and ground state.", "Learned potentials relaxed some other structures of this formula and put them higher, and DFT didn't calculate them, so one may still be lower."]}, "run_times": {"this_property": ["Our DFT code, r²SCAN single point with Bader charges (10 atoms, 432 k-points): 38 s on 4 vCPUs (AMD EPYC)."]}}